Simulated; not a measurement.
{"material": "P-6m2 WC(10-10) on P2₁/c HfO₂(11-1)", "family": "metals on semiconductors and insulators", "design": {"substrate": "HfO2", "film": "WC", "fit": 1}, "method": "One abrupt interface between two stoichiometric slabs in vacuum, at 0 K, with the film strained to the substrate. Indices are on the axes of each space group's standard setting. Each crystal was relaxed beforehand in r²SCAN+rVV10 in VASP. The learned potential PET-MAD ranked its faces and endings, and with D3 chose the arrangement, and but for magnetic metals and some other magnets set the film's thinning and inner displacements and each slab's far face, which DFT holds as they are. r²SCAN+rVV10 in our DFT code (PAW, 480 eV, dipole correction) relaxed up to 6 Å on each side of the interface, and the same atoms of each slab alone, for up to three pairs of endings. The values are those of the pair with the highest work of separation less the cost of its two cuts, which is the potential's less what the bare slabs gain in DFT. Band edges are those of the unstrained bulk crystals in HSE06, plus any spin–orbit shift from r²SCAN in VASP, lined up by the atoms' potentials in each slab's middle, and followed to the interface along any field there.", "check_against_measurements": {"summary": "The barriers were compared with published measurements on 249 pairs, whatever face was measured and with a pair's two barriers related by its measured gap, and were 0.45 eV off for electrons and 0.53 for holes (root mean square), with the largest misses on wide gaps. Their differences between two substrates under one metal beat predicting none, though for electrons only narrowly without the gaps of over 5 eV, but those between two metals on one substrate didn't: they were 0.44 eV off against 0.38, though 70% of those measured at 0.2 eV or more had the right sign. The works were compared with those of 62 pairs, mostly from liquid drops on ceramics or glass and then raised by 28% (the median by which the solid metals' calculated surface energies exceed their liquids' measured surface tensions), and were 0.76 J/m² too high on average, most of all on nitrides, SiC and diamond, and their differences were worse than predicting none (1.04 against 0.54 J/m²). The dipole is unchecked. Where two metals' barriers were calculated to differ by 0.65 eV or more, the measured difference was typically a third of that, so a ranking of metals is the calculation's, and may not hold in real contacts. The 25 electron barriers that were calculated at 0.6 eV or less, with 1.5 eV or more for holes, were 0.5 eV too low on average. About a fifth of the library was added after this comparison: most of its magnets, ordered alloys and semimetals, every crystal of over 24 atoms, and those with Pr, Nd or a noble gas. Eleven electron barriers with those metals, seven of them Cr's, were then 0.77 eV off, or 0.43 without Cr on BN, which was 2.2 eV too low. Three more were stopped unfinished.", "properties": {"electron barrier": {"bar": "missed, with an error in a change of substrate of 0.63 eV, against a bar of 0.40 and 1.31 for predicting no change", "least_change_taken_as_resolved": "0.65 eV"}, "hole barrier": {"bar": "missed, with an error in a change of substrate of 0.80 eV, against a bar of 0.40 and 1.71 for predicting no change", "least_change_taken_as_resolved": "0.8 eV"}}, "failed": {"a barrier's change between two metals on one substrate": "an error of 0.44 eV, against a bar of 0.40 and 0.38 for predicting no change", "work of separation": "an error in a change of 1.04 J/m², against a bar of 0.45 and 0.54 for predicting no change"}}, "known_limit": "Against measurements of liquid metals on crystals with a gap, this method's works of separation did worse than predicting no change. They are those of ideal, clean faces, and can be many times the measured ones, above all on diamond, SiC and nitrides.", "warnings": ["Nothing tests how far the two crystals would react in time, or whether this interface could be grown. Other faces, endings or oxygen contents can give very different values."], "substrate": {"formula": "HfO2", "space_group": "P2_1/c", "lattice_lengths_A": [5.093, 5.17, 5.267], "face": "(11-1)", "cells_in_the_ending": 1, "outer_planes_before_relaxing": "O, O₂ at 0.5 Å, Hf₂O at 1.0 Å, Hf₂O at 1.4 Å", "on_the_relaxed_bare_face": "each element's outermost atom lies at a depth of 0.0 Å for O and 0.9 Å for Hf", "hse06_gap_eV": 5.67, "r2scan_rvv10_gap_without_spin_orbit_coupling_eV": 4.57, "spin_orbit_coupling_included": true, "bare_ionisation_energy_eV": 7.94, "bare_electron_affinity_eV": 2.28}, "film": {"formula": "WC", "space_group": "P-6m2", "lattice_lengths_A": [2.905, 2.905, 2.833], "face": "(10-10)", "cells_in_the_ending": 1, "outer_planes_before_relaxing": "C, W at 0.8 Å, C at 2.5 Å", "on_the_relaxed_bare_face": "each element's outermost atom lies at a depth of 0.0 Å for C and 0.6 Å for W", "note": "The lattice lengths are the unstrained crystal's, and the bare levels the strained film's.", "bare_work_function_eV": 5.36}, "fit": "10 cells of WC(10-10) on 2 of HfO₂(11-1), with [2-423] along [101], in 87.2 Å² and 244 atoms; the film is strained by +3.7% and +2.2% in the plane and −1.7% along its normal", "values": {"electron_barrier_eV": 2.92, "hole_barrier_eV": 2.75, "work_of_separation_J_per_m2": 1.25, "shortest_distance_across_A": 1.4, "interface_dipole_eV": 0.16}, "standard_errors": {}, "definitions": {"electron_barrier_eV": "The substrate's conduction edge less the Fermi level.", "hole_barrier_eV": "The Fermi level less the substrate's valence edge.", "work_of_separation_J_per_m2": "The energy to part the interface into two relaxed slabs, with the film still strained.", "shortest_distance_across_A": "The shortest distance between an atom of the substrate and one of the film.", "interface_dipole_eV": "How far joining raises the film's levels against the substrate's, from where a common vacuum level puts them."}, "search": ["the learned potential PET-MAD, with D3's dispersion, relaxed 32 placings, and has a work of separation of 0.94 J/m² for this one", "HfO₂ ends, before relaxing and in one cell of its face, in O, O₂ at 0.5 Å, Hf₂O at 1.0 Å, Hf₂O at 1.4 Å", "WC ends, before relaxing and in one cell of its face, in C, W at 0.8 Å, C at 2.5 Å"], "other_endings": [], "bonding": "shortest distance across 1.40 Å (C–O, the film's atom first); contacts within 1.17 times their covalent radii and 0.7 Å of both atoms' shortest: C–O 1.1 per nm² at 1.40 Å, W–O 3.4 per nm² at 2.08–2.59 Å, C–Hf 5.7 per nm² at 2.36–2.77 Å, W–Hf 1.1 per nm² at 3.42 Å", "structure": {"cell_A": [[6.701, 0.0, 0.0], [-0.268, 13.012, 0.0], [0.0, 0.0, 43.2]], "symbols": "O O O Hf O Hf Hf O Hf O O O O O O Hf O Hf Hf O Hf O O O O O O Hf O Hf Hf O Hf O O O O O O Hf O Hf Hf O Hf O O O O O O Hf O Hf Hf O Hf O O O O O O Hf O Hf Hf O Hf O O O O O O Hf O Hf Hf O Hf O O O O O O Hf O Hf Hf O Hf O O O O O O Hf O Hf Hf O Hf O O O O O O Hf O Hf Hf O Hf O O O O O O Hf O Hf Hf O Hf O O O O O O Hf O Hf Hf O Hf O O O W C W C W C W C W C W C W C W C W C W C W C W C W C W C W C W C W C W C W C W C W C W C W C W C W C W C W C W C W C W C W C W C W C W C W C W C W C W C W C W C W C W C W C W C W C W C W C W C W C W C", "substrate_atoms": 144, "positions_from_the_learned_potential_A": [[4.36, 2.14, 6.57], [1.39, 1.3, 7.02], [6.09, 4.48, 7.12], [6.1, 2.25, 7.47], [5.95, 0.16, 7.52], [4.46, 5.87, 7.74], [1.16, 5.16, 8.03], [3.08, 4.29, 7.68], [2.99, 2.24, 8.0], [3.2, 0.11, 8.53], [1.01, 3.19, 8.73], [4.91, 2.4, 9.06], [4.22, 6.13, 9.7], [1.46, 5.44, 10.09], [2.74, 2.02, 10.3], [6.17, 6.36, 10.63], [5.99, 4.32, 10.78], [1.23, 3.39, 10.87], [4.69, 2.76, 11.06], [6.63, 1.84, 11.17], [2.94, 6.34, 11.33], [3.19, 4.17, 11.63], [4.45, 0.74, 11.84], [4.88, 6.46, 12.21], [1.02, 3.81, 12.88], [4.93, 3.02, 13.25], [2.71, 6.12, 13.46], [2.96, 3.93, 13.77], [2.76, 1.91, 13.91], [4.7, 1.02, 14.03], [1.47, 0.35, 14.2], [-0.08, 5.97, 14.32], [6.43, 3.94, 14.46], [-0.03, 1.76, 14.77], [4.45, 4.85, 14.98], [1.66, 4.06, 15.35], [4.5, 1.42, 16.02], [1.71, 0.63, 16.39], [6.19, 3.72, 16.6], [6.44, 1.54, 16.91], [2.76, 6.02, 17.05], [4.7, 5.13, 17.17], [1.47, 4.46, 17.34], [3.4, 3.57, 17.46], [3.21, 1.55, 17.6], [-0.03, 5.87, 17.91], [1.23, 2.46, 18.12], [5.15, 1.66, 18.49], [4.5, 5.53, 19.16], [1.7, 4.74, 19.55], [2.98, 1.31, 19.74], [6.43, 5.65, 20.05], [6.23, 3.63, 20.27], [1.47, 2.73, 20.31], [4.95, 2.02, 20.5], [0.17, 1.16, 20.54], [3.21, 5.66, 20.76], [3.46, 3.45, 21.07], [4.71, 0.03, 21.3], [5.14, 5.88, 21.63], [1.27, 2.96, 22.31], [5.18, 2.18, 22.7], [2.92, 5.35, 22.84], [3.18, 3.18, 23.17], [3.04, 1.15, 23.59], [4.97, 0.26, 23.59], [4.96, 6.17, 23.62], [0.24, 5.29, 23.69], [6.62, 3.25, 23.87], [0.23, 1.0, 24.36], [4.73, 4.18, 24.13], [1.82, 3.4, 24.73], [0.87, 8.64, 6.57], [4.61, 7.81, 7.02], [2.6, 10.99, 7.12], [2.61, 8.76, 7.47], [2.46, 6.66, 7.52], [0.97, 12.38, 7.74], [4.37, 11.67, 8.03], [6.29, 10.79, 7.68], [6.2, 8.75, 8.0], [6.42, 6.61, 8.53], [4.22, 9.7, 8.73], [1.43, 8.91, 9.06], [0.74, 12.64, 9.7], [4.67, 11.94, 10.09], [5.95, 8.53, 10.3], [2.68, 12.87, 10.63], [2.51, 10.83, 10.78], [4.45, 9.9, 10.87], [1.2, 9.27, 11.06], [3.14, 8.35, 11.17], [6.16, 12.84, 11.33], [6.41, 10.67, 11.63], [0.97, 7.25, 11.84], [1.39, 12.96, 12.21], [4.24, 10.32, 12.88], [1.45, 9.53, 13.25], [5.93, 12.62, 13.46], [6.17, 10.44, 13.77], [5.98, 8.41, 13.91], [1.21, 7.53, 14.03], [4.68, 6.86, 14.2], [3.14, 12.47, 14.32], [2.94, 10.45, 14.46], [3.19, 8.26, 14.77], [0.97, 11.36, 14.98], [4.88, 10.57, 15.35], [1.02, 7.92, 16.02], [4.93, 7.13, 16.39], [2.71, 10.23, 16.6], [2.96, 8.04, 16.91], [5.98, 12.52, 17.05], [1.21, 11.63, 17.17], [4.68, 10.96, 17.34], [-0.08, 10.08, 17.46], [6.43, 8.05, 17.6], [3.19, 12.37, 17.91], [4.45, 8.96, 18.12], [1.66, 8.17, 18.49], [1.02, 12.03, 19.16], [4.92, 11.25, 19.53], [6.2, 7.83, 19.74], [2.95, 12.16, 20.06], [2.77, 10.14, 20.23], [4.69, 9.25, 20.31], [1.48, 8.56, 20.45], [3.4, 7.68, 20.54], [6.41, 12.17, 20.75], [-0.01, 9.99, 20.99], [1.24, 6.59, 21.3], [1.63, 12.33, 21.68], [4.57, 9.62, 22.34], [1.72, 8.85, 22.58], [6.2, 11.89, 22.92], [-0.17, 9.7, 23.06], [6.37, 7.74, 23.57], [1.58, 6.84, 23.45], [1.43, 12.59, 23.69], [3.39, 11.71, 23.67], [3.2, 9.67, 23.93], [3.54, 7.61, 23.76], [1.27, 10.48, 24.38], [5.43, 9.88, 24.86], [4.03, 8.66, 36.63], [6.03, 9.31, 35.97], [5.39, 8.01, 34.27], [4.68, 9.96, 33.43], [4.04, 8.66, 31.77], [6.04, 9.31, 30.96], [5.4, 8.01, 29.3], [4.68, 9.96, 28.51], [3.98, 8.62, 26.87], [5.92, 9.36, 26.07], [5.32, 11.26, 36.63], [0.62, 11.91, 35.97], [-0.02, 10.61, 34.27], [5.97, 12.56, 33.43], [5.32, 11.26, 31.77], [0.62, 11.91, 30.96], [-0.02, 10.61, 29.28], [5.98, 12.57, 28.46], [5.32, 11.29, 26.8], [0.67, 11.95, 26.26], [1.33, 9.96, 36.63], [3.32, 10.61, 35.97], [2.68, 9.31, 34.27], [1.97, 11.26, 33.43], [1.33, 9.96, 31.77], [3.33, 10.61, 30.96], [2.67, 9.31, 29.3], [1.96, 11.24, 28.49], [1.34, 9.98, 26.71], [3.33, 10.52, 26.23], [4.17, 2.15, 36.63], [6.17, 2.8, 35.97], [5.52, 1.5, 34.27], [4.81, 3.45, 33.43], [4.17, 2.15, 31.77], [6.17, 2.8, 30.96], [5.54, 1.5, 29.29], [4.84, 3.45, 28.56], [4.24, 2.13, 26.85], [6.15, 2.86, 26.14], [0.17, 0.85, 36.63], [2.17, 1.5, 35.97], [1.53, 0.2, 34.27], [0.82, 2.15, 33.43], [0.18, 0.85, 31.77], [2.18, 1.5, 30.96], [1.54, 0.2, 29.29], [0.83, 2.15, 28.47], [0.2, 0.87, 26.67], [2.27, 1.45, 26.39], [2.61, 12.56, 36.63], [4.88, 0.2, 35.97], [3.97, 11.91, 34.27], [3.53, 0.85, 33.43], [2.62, 12.56, 31.77], [4.89, 0.2, 30.96], [3.98, 11.91, 29.3], [3.55, 0.84, 28.54], [2.64, 12.56, 26.85], [4.84, 0.19, 26.0], [5.46, 4.76, 36.63], [0.75, 5.41, 35.97], [0.11, 4.11, 34.27], [6.1, 6.06, 33.43], [5.46, 4.76, 31.77], [0.76, 5.4, 30.96], [0.12, 4.1, 29.31], [6.11, 6.06, 28.52], [5.47, 4.75, 26.86], [0.78, 5.46, 26.36], [1.46, 3.45, 36.63], [3.46, 4.1, 35.97], [2.82, 2.8, 34.27], [2.11, 4.75, 33.43], [1.46, 3.45, 31.77], [3.46, 4.1, 30.96], [2.82, 2.8, 29.31], [2.11, 4.75, 28.53], [1.53, 3.45, 26.73], [3.54, 4.12, 26.44], [0.04, 7.36, 36.63], [2.04, 8.01, 35.97], [1.4, 6.71, 34.27], [0.69, 8.66, 33.43], [0.04, 7.36, 31.77], [2.04, 8.01, 30.96], [1.4, 6.71, 29.3], [0.69, 8.67, 28.43], [0.02, 7.33, 26.77], [2.01, 7.98, 25.98], [2.75, 6.06, 36.63], [4.74, 6.71, 35.97], [4.1, 5.41, 34.27], [3.39, 7.36, 33.43], [2.75, 6.06, 31.77], [4.75, 6.7, 30.96], [4.11, 5.41, 29.32], [3.38, 7.35, 28.5], [2.78, 6.06, 26.82], [4.78, 6.66, 26.11]], "relaxed_positions_A": [[4.36, 2.14, 6.57], [1.39, 1.3, 7.02], [6.09, 4.48, 7.12], [6.1, 2.25, 7.47], [5.95, 0.16, 7.52], [4.46, 5.87, 7.74], [1.16, 5.16, 8.03], [3.08, 4.29, 7.68], [2.99, 2.24, 8.0], [3.2, 0.11, 8.53], [1.01, 3.19, 8.73], [4.91, 2.4, 9.06], [4.22, 6.13, 9.7], [1.46, 5.44, 10.09], [2.74, 2.02, 10.3], [6.17, 6.36, 10.63], [5.99, 4.32, 10.78], [1.23, 3.39, 10.87], [4.69, 2.76, 11.06], [6.63, 1.84, 11.17], [2.94, 6.34, 11.33], [3.19, 4.17, 11.63], [4.45, 0.74, 11.84], [4.88, 6.46, 12.21], [1.02, 3.81, 12.88], [4.93, 3.02, 13.25], [2.71, 6.12, 13.46], [2.96, 3.93, 13.77], [2.76, 1.91, 13.91], [4.7, 1.02, 14.03], [1.47, 0.35, 14.2], [-0.08, 5.97, 14.32], [6.43, 3.94, 14.46], [-0.03, 1.76, 14.77], [4.45, 4.85, 14.98], [1.66, 4.06, 15.35], [4.5, 1.42, 16.02], [1.71, 0.63, 16.39], [6.19, 3.72, 16.6], [6.44, 1.54, 16.91], [2.76, 6.02, 17.05], [4.7, 5.13, 17.17], [1.47, 4.46, 17.34], [3.4, 3.57, 17.46], [3.21, 1.55, 17.6], [-0.03, 5.87, 17.91], [1.23, 2.46, 18.12], [5.15, 1.66, 18.49], [4.5, 5.53, 19.16], [1.71, 4.74, 19.55], [2.98, 1.32, 19.74], [6.43, 5.64, 20.06], [6.23, 3.63, 20.24], [1.48, 2.73, 20.32], [4.95, 2.04, 20.5], [0.18, 1.17, 20.55], [3.22, 5.65, 20.75], [3.46, 3.45, 21.08], [4.72, 0.04, 21.29], [5.14, 5.86, 21.63], [1.28, 3.0, 22.32], [5.18, 2.24, 22.71], [2.94, 5.36, 22.85], [3.19, 3.21, 23.22], [3.06, 1.17, 23.6], [5.01, 0.28, 23.59], [4.94, 6.18, 23.64], [0.22, 5.29, 23.68], [6.64, 3.25, 23.9], [0.24, 1.0, 24.31], [4.72, 4.21, 24.26], [1.83, 3.39, 24.75], [0.87, 8.64, 6.57], [4.61, 7.81, 7.02], [2.6, 10.99, 7.12], [2.61, 8.76, 7.47], [2.46, 6.66, 7.52], [0.97, 12.38, 7.74], [4.37, 11.67, 8.03], [6.29, 10.79, 7.68], [6.2, 8.75, 8.0], [6.42, 6.61, 8.53], [4.22, 9.7, 8.73], [1.43, 8.91, 9.06], [0.74, 12.64, 9.7], [4.67, 11.94, 10.09], [5.95, 8.53, 10.3], [2.68, 12.87, 10.63], [2.51, 10.83, 10.78], [4.45, 9.9, 10.87], [1.2, 9.27, 11.06], [3.14, 8.35, 11.17], [6.16, 12.84, 11.33], [6.41, 10.67, 11.63], [0.97, 7.25, 11.84], [1.39, 12.96, 12.21], [4.24, 10.32, 12.88], [1.45, 9.53, 13.25], [5.93, 12.62, 13.46], [6.17, 10.44, 13.77], [5.98, 8.41, 13.91], [1.21, 7.53, 14.03], [4.68, 6.86, 14.2], [3.14, 12.47, 14.32], [2.94, 10.45, 14.46], [3.19, 8.26, 14.77], [0.97, 11.36, 14.98], [4.88, 10.57, 15.35], [1.02, 7.92, 16.02], [4.93, 7.13, 16.39], [2.71, 10.23, 16.6], [2.96, 8.04, 16.91], [5.98, 12.52, 17.05], [1.21, 11.63, 17.17], [4.68, 10.96, 17.34], [-0.08, 10.08, 17.46], [6.43, 8.05, 17.6], [3.19, 12.37, 17.91], [4.45, 8.96, 18.12], [1.66, 8.17, 18.49], [1.02, 12.03, 19.16], [4.92, 11.25, 19.53], [6.2, 7.83, 19.74], [2.95, 12.16, 20.06], [2.77, 10.14, 20.21], [4.69, 9.25, 20.31], [1.48, 8.57, 20.44], [3.4, 7.68, 20.55], [6.41, 12.18, 20.74], [-0.01, 9.99, 20.98], [1.24, 6.57, 21.29], [1.64, 12.34, 21.66], [4.56, 9.63, 22.33], [1.72, 8.82, 22.56], [6.2, 11.9, 22.89], [-0.15, 9.71, 23.07], [6.36, 7.73, 23.54], [1.56, 6.83, 23.39], [1.44, 12.61, 23.66], [3.43, 11.75, 23.67], [3.2, 9.72, 23.89], [3.49, 7.63, 23.85], [1.29, 10.53, 24.27], [5.45, 9.81, 24.86], [4.03, 8.66, 36.66], [6.02, 9.31, 36.01], [5.38, 8.01, 34.3], [4.67, 9.96, 33.46], [4.03, 8.66, 31.81], [6.03, 9.31, 30.99], [5.39, 8.01, 29.33], [4.67, 9.96, 28.53], [3.98, 8.66, 26.89], [5.91, 9.38, 26.11], [5.31, 11.27, 36.66], [0.61, 11.92, 36.01], [-0.03, 10.62, 34.3], [5.96, 12.57, 33.46], [5.32, 11.27, 31.81], [0.62, 11.91, 30.99], [-0.03, 10.61, 29.32], [5.97, 12.57, 28.48], [5.28, 11.29, 26.83], [0.68, 11.96, 26.24], [1.32, 9.96, 36.66], [3.32, 10.62, 36.01], [2.68, 9.31, 34.3], [1.97, 11.26, 33.46], [1.32, 9.96, 31.81], [3.32, 10.61, 30.99], [2.67, 9.31, 29.33], [1.96, 11.26, 28.53], [1.32, 9.97, 26.8], [3.31, 10.53, 26.22], [4.16, 2.16, 36.66], [6.16, 2.81, 36.01], [5.52, 1.51, 34.3], [4.81, 3.46, 33.46], [4.16, 2.16, 31.81], [6.17, 2.81, 30.99], [5.52, 1.5, 29.32], [4.83, 3.46, 28.55], [4.25, 2.11, 26.85], [6.14, 2.82, 26.16], [0.17, 0.86, 36.66], [2.16, 1.51, 36.01], [1.52, 0.21, 34.3], [0.81, 2.16, 33.46], [0.17, 0.86, 31.81], [2.17, 1.5, 30.99], [1.52, 0.2, 29.33], [0.82, 2.16, 28.49], [0.18, 0.85, 26.77], [2.24, 1.46, 26.45], [2.61, 12.57, 36.66], [4.87, 0.21, 36.01], [3.96, 11.92, 34.3], [3.52, 0.85, 33.46], [2.61, 12.57, 31.81], [4.88, 0.2, 30.99], [3.97, 11.91, 29.33], [3.54, 0.85, 28.54], [2.6, 12.52, 26.88], [4.86, 0.2, 26.02], [5.45, 4.76, 36.66], [0.74, 5.41, 36.01], [0.1, 4.11, 34.3], [6.09, 6.06, 33.46], [5.45, 4.76, 31.81], [0.75, 5.41, 30.99], [0.11, 4.11, 29.34], [6.09, 6.06, 28.53], [5.49, 4.77, 26.88], [0.81, 5.49, 26.33], [1.45, 3.46, 36.66], [3.45, 4.11, 36.01], [2.81, 2.81, 34.3], [2.1, 4.76, 33.46], [1.46, 3.46, 31.81], [3.46, 4.11, 30.99], [2.81, 2.81, 29.33], [2.09, 4.76, 28.55], [1.48, 3.47, 26.8], [3.5, 4.12, 26.57], [0.03, 7.36, 36.66], [2.03, 8.01, 36.01], [1.39, 6.71, 34.3], [0.68, 8.66, 33.46], [0.04, 7.36, 31.81], [2.04, 8.01, 30.99], [1.39, 6.72, 29.33], [0.66, 8.68, 28.48], [0.01, 7.37, 26.82], [1.98, 8.03, 26.12], [2.74, 6.06, 36.66], [4.74, 6.71, 36.01], [4.1, 5.41, 34.3], [3.39, 7.36, 33.46], [2.74, 6.06, 31.81], [4.74, 6.71, 30.99], [4.1, 5.41, 29.34], [3.38, 7.36, 28.53], [2.74, 6.09, 26.86], [4.77, 6.68, 26.14]], "largest_force_eV_per_A": 0.043}, "run_times": ["structure search with the learned potential PET-MAD and D3 (244 atoms): 322 s on 16 vCPUs (AMD EPYC).", "r²SCAN+rVV10 potentials and edges of a bulk crystal in our DFT code (12 atoms): 13 s on 16 vCPUs (AMD EPYC).", "HSE06 band edges of a bulk crystal in our DFT code (12 atoms): 9 s on 16 vCPUs (AMD EPYC).", "r²SCAN+rVV10 relaxation of a slab in our DFT code, 3 runs (100 to 244 atoms): 188 to 2,185 s each on 16 vCPUs (Intel Xeon).", "r²SCAN+rVV10 single point of a slab in our DFT code (244 atoms): 754 s on 60 vCPUs (Intel Xeon).", "r²SCAN+rVV10 single point of a slab in our DFT code, 2 runs (100 to 144 atoms): 154 to 441 s each on 16 vCPUs (AMD EPYC, Intel Xeon)."]}